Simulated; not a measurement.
{"formula": "FrP3O8", "space_group": "P-3", "property": "Bader charges", "method": {"name": "r²SCAN, with Bader's analysis of the density", "program": "our DFT code", "known_error": "In our tests on over 100 crystals, our DFT code's and VASP's mean charges of an element differed by 0.01 e in the median, and by about 0.3 e at most, in perchlorates, where our DFT code's match a calculation with all the electrons."}, "notes": ["A Bader charge is not an oxidation state: in a salt it's usually smaller, and in an alloy it also counts how the atoms share the space.", "Our own script averages the atoms' charges, and gives any maximum of the density on a bond between two like atoms of a non-metal or metalloid to those atoms.", "The values leave out spin–orbit coupling.", "The remaining notes are on the crystal's structure and ground state.", "Nearly all the compounds of Fr from which the hull is built are copies of like elements' compounds, so a missing competing phase is likelier than usual.", "The gap in r²SCAN is typically 20 to 30% too narrow, by our tests."], "values": {"mean_charges_e": {"Fr": 0.93, "P": 3.89, "O": -1.58}, "mean_basin_volumes_Å3": {"Fr": 41.5, "P": 2.7, "O": 14.5}}, "structure": {"cell": {"a": 4.558, "c": 9.474}, "sites": [["Fr", "1a", 0, 0, 0], ["P", "1b", 0, 0, 0.5], ["P", "2d", "1/3", "2/3", 0.3364], ["O", "2d", "1/3", "2/3", 0.1803], ["O", "6g", 0.0479, 0.3218, 0.3954]], "relaxed_in": "r²SCAN", "starting_structure": "a guess, made by putting other elements into another crystal's structure, with its cell estimated from like compounds, by learned potentials and a fit to DFT's volumes"}, "ground_state": {"method": "r²SCAN", "program": "our DFT code", "energy_above_hull_meV_per_atom": 5, "magnetic_order": "none"}, "notes_on_the_results": {"notes": ["The basins leave out 3% of the cell, where the density is under 0.001 electrons per bohr³."]}, "run_times": {"this_property": ["Our DFT code, r²SCAN single point with Bader charges (12 atoms, 243 k-points): 19 s on 4 vCPUs (AMD EPYC)."]}}